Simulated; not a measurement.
{"series": "Diffusion of S in place of Al, with one Al vacancy, along interfaces of IrAl (CsCl type)", "what_changes": "the liner or cap", "about": "These values are gathered from the members' own records, and the series may have further members that aren't given here. A pair of members is compared in the methods that have both. The methods disagree on it if two put it in opposite orders, each by more than any stated margin, and it's otherwise too close to tell if one is within that margin. Signs are counted likewise. A percentage is null where the mean size is within the margin. Agreement between methods doesn't show that they're right.", "quantities": [{"quantity": "migration barrier in the easiest direction, in eV", "methods_and_checks": ["r²SCAN forms and saddles in the DFT code, from a learned potential's search, with the other methods as single points on those structures, scaled to their own lattices. They're at 0 K, with one defect in a small periodic cell. Each migration barrier counts from the lowest state in its own cell, so an interface that binds the mover can have a higher one than the crystal and still carry more. A migration barrier leaves out the cost of forming the defect. Antisites weren't sought beside a guest, while one of the host's own defects stands for any small group that was found with that atom less or more. Guests weren't tried inside the liner or cap. This sort missed its lab check, of activation energies along wires' interfaces. Differences between liners or caps were off by 0.39 eV, or 128% of their measured size. Real liners and caps are often amorphous, and ours are crystals."], "members": [{"member": "coincidence interface of IrAl(110) with O-terminated α-quartz SiO2(0001)", "note": "For S in place of Al, with one Al vacancy, at the interface: its route along [1-10] passes a form with an atom on another element's site, and such routes weren't sought systematically. The clean interface already has Ir on sites of the crystal's Al (1.3 to 1.4 Å from the plane). Sites here are named by their atoms in the clean cell. So a guest or vacancy in such an atom's place is really on the other sublattice, and its binding includes that antisite's removal, while the other element in its place restores the crystal's order.", "r²SCAN": 2.95, "PBEsol": 3.04, "RPBE": 2.7}, {"member": "coincidence interface of IrAl(110) with Ta-terminated WC-type TaN(0001)", "note": "At the interface its lowest form is Ir on Al and an empty site of Al, which in r²SCAN is 0.05 eV under the lowest listed one with no antisite. For S in place of Al, with one Al vacancy, at the interface: its lowest form has an atom on another element's site, and might come apart. Such forms weren't sought systematically, so other cells may have one that was missed. In r²SCAN, at the relaxations' settings, it lies 0.09 eV under the lowest relaxed form with none, from which its barriers would be that much lower. For S in place of Al, with one Al vacancy, at the interface: its route along [001] passes a form with an atom on another element's site, and such routes weren't sought systematically.", "r²SCAN": 3.53, "PBEsol": 3.49, "RPBE": 3.17}], "agreement": {"margin": 0.05, "all methods": {"on_each_member's_sign": {"agree": 2, "disagree": 0}, "on_each_pair's_order": {"agree": 1, "disagree": 0}}, "PBEsol against r²SCAN": {"on_each_member's_sign": {"agree": 2, "disagree": 0}, "on_each_pair's_order": {"agree": 1, "disagree": 0}, "mean_difference": 0.025, "mean_absolute_difference_as_percent_of_the_mean_size": 2.0, "mean_absolute_difference_in_changes_between_members_as_percent_of_their_mean_size": 22.4}, "RPBE against r²SCAN": {"on_each_member's_sign": {"agree": 2, "disagree": 0}, "on_each_pair's_order": {"agree": 1, "disagree": 0}, "mean_difference": -0.305, "mean_absolute_difference_as_percent_of_the_mean_size": 9.4, "mean_absolute_difference_in_changes_between_members_as_percent_of_their_mean_size": 19.0}}}, {"quantity": "segregation energy of the lowest state, in eV (negative where it's bound)", "methods_and_checks": ["r²SCAN forms and saddles in the DFT code, from a learned potential's search, with the other methods as single points on those structures, scaled to their own lattices. They're at 0 K, with one defect in a small periodic cell. Each migration barrier counts from the lowest state in its own cell, so an interface that binds the mover can have a higher one than the crystal and still carry more. A migration barrier leaves out the cost of forming the defect. Antisites weren't sought beside a guest, while one of the host's own defects stands for any small group that was found with that atom less or more. Guests weren't tried inside the liner or cap. This sort missed its lab check, of activation energies along wires' interfaces. Differences between liners or caps were off by 0.39 eV, or 128% of their measured size. Real liners and caps are often amorphous, and ours are crystals. The perfect crystal's energy, from which a segregation energy counts, is corrected to a cell of 432 sites, by r²SCAN's change there, in every method. "], "members": [{"member": "coincidence interface of IrAl(110) with O-terminated α-quartz SiO2(0001)", "note": "For S in place of Al, with one Al vacancy, at the interface: its route along [1-10] passes a form with an atom on another element's site, and such routes weren't sought systematically. The clean interface already has Ir on sites of the crystal's Al (1.3 to 1.4 Å from the plane). Sites here are named by their atoms in the clean cell. So a guest or vacancy in such an atom's place is really on the other sublattice, and its binding includes that antisite's removal, while the other element in its place restores the crystal's order."}, {"member": "coincidence interface of IrAl(110) with Ta-terminated WC-type TaN(0001)", "note": "At the interface its lowest form is Ir on Al and an empty site of Al, which in r²SCAN is 0.05 eV under the lowest listed one with no antisite. For S in place of Al, with one Al vacancy, at the interface: its lowest form has an atom on another element's site, and might come apart. Such forms weren't sought systematically, so other cells may have one that was missed. In r²SCAN, at the relaxations' settings, it lies 0.09 eV under the lowest relaxed form with none, from which its barriers would be that much lower. For S in place of Al, with one Al vacancy, at the interface: its route along [001] passes a form with an atom on another element's site, and such routes weren't sought systematically.", "r²SCAN": -1.49, "PBEsol": -1.43, "RPBE": -1.38}]}, {"quantity": "migration barrier in the easiest direction less the perfect crystal's, in eV", "methods_and_checks": ["r²SCAN forms and saddles in the DFT code, from a learned potential's search, with the other methods as single points on those structures, scaled to their own lattices. They're at 0 K, with one defect in a small periodic cell. Each migration barrier counts from the lowest state in its own cell, so an interface that binds the mover can have a higher one than the crystal and still carry more. A migration barrier leaves out the cost of forming the defect. Antisites weren't sought beside a guest, while one of the host's own defects stands for any small group that was found with that atom less or more. Guests weren't tried inside the liner or cap. This sort missed its lab check, of activation energies along wires' interfaces. Differences between liners or caps were off by 0.39 eV, or 128% of their measured size. Real liners and caps are often amorphous, and ours are crystals."], "members": [{"member": "coincidence interface of IrAl(110) with O-terminated α-quartz SiO2(0001)", "note": "For S in place of Al, with one Al vacancy, at the interface: its route along [1-10] passes a form with an atom on another element's site, and such routes weren't sought systematically. The clean interface already has Ir on sites of the crystal's Al (1.3 to 1.4 Å from the plane). Sites here are named by their atoms in the clean cell. So a guest or vacancy in such an atom's place is really on the other sublattice, and its binding includes that antisite's removal, while the other element in its place restores the crystal's order.", "r²SCAN": 0.86, "PBEsol": 0.9, "RPBE": 0.81}, {"member": "coincidence interface of IrAl(110) with Ta-terminated WC-type TaN(0001)", "note": "At the interface its lowest form is Ir on Al and an empty site of Al, which in r²SCAN is 0.05 eV under the lowest listed one with no antisite. For S in place of Al, with one Al vacancy, at the interface: its lowest form has an atom on another element's site, and might come apart. Such forms weren't sought systematically, so other cells may have one that was missed. In r²SCAN, at the relaxations' settings, it lies 0.09 eV under the lowest relaxed form with none, from which its barriers would be that much lower. For S in place of Al, with one Al vacancy, at the interface: its route along [001] passes a form with an atom on another element's site, and such routes weren't sought systematically.", "r²SCAN": 1.44, "PBEsol": 1.35, "RPBE": 1.27}], "agreement": {"margin": 0.05, "all methods": {"on_each_member's_sign": {"agree": 2, "disagree": 0}, "on_each_pair's_order": {"agree": 1, "disagree": 0}}, "PBEsol against r²SCAN": {"on_each_member's_sign": {"agree": 2, "disagree": 0}, "on_each_pair's_order": {"agree": 1, "disagree": 0}, "mean_difference": -0.025, "mean_absolute_difference_as_percent_of_the_mean_size": 5.7, "mean_absolute_difference_in_changes_between_members_as_percent_of_their_mean_size": 22.4}, "RPBE against r²SCAN": {"on_each_member's_sign": {"agree": 2, "disagree": 0}, "on_each_pair's_order": {"agree": 1, "disagree": 0}, "mean_difference": -0.11, "mean_absolute_difference_as_percent_of_the_mean_size": 9.6, "mean_absolute_difference_in_changes_between_members_as_percent_of_their_mean_size": 20.7}}}, {"quantity": "activation energy of that mover's dilute flux in the easiest direction less the perfect crystal's, in eV (with the segregation energy counted)", "methods_and_checks": ["r²SCAN forms and saddles in the DFT code, from a learned potential's search, with the other methods as single points on those structures, scaled to their own lattices. They're at 0 K, with one defect in a small periodic cell. Each migration barrier counts from the lowest state in its own cell, so an interface that binds the mover can have a higher one than the crystal and still carry more. A migration barrier leaves out the cost of forming the defect. Antisites weren't sought beside a guest, while one of the host's own defects stands for any small group that was found with that atom less or more. Guests weren't tried inside the liner or cap. This sort missed its lab check, of activation energies along wires' interfaces. Differences between liners or caps were off by 0.39 eV, or 128% of their measured size. Real liners and caps are often amorphous, and ours are crystals. The perfect crystal's energy, from which a segregation energy counts, is corrected to a cell of 432 sites, by r²SCAN's change there, in every method. "], "members": [{"member": "coincidence interface of IrAl(110) with O-terminated α-quartz SiO2(0001)", "note": "For S in place of Al, with one Al vacancy, at the interface: its route along [1-10] passes a form with an atom on another element's site, and such routes weren't sought systematically. The clean interface already has Ir on sites of the crystal's Al (1.3 to 1.4 Å from the plane). Sites here are named by their atoms in the clean cell. So a guest or vacancy in such an atom's place is really on the other sublattice, and its binding includes that antisite's removal, while the other element in its place restores the crystal's order.", "r²SCAN": 0.0, "PBEsol": 0.18, "RPBE": 0.14}, {"member": "coincidence interface of IrAl(110) with Ta-terminated WC-type TaN(0001)", "note": "At the interface its lowest form is Ir on Al and an empty site of Al, which in r²SCAN is 0.05 eV under the lowest listed one with no antisite. For S in place of Al, with one Al vacancy, at the interface: its lowest form has an atom on another element's site, and might come apart. Such forms weren't sought systematically, so other cells may have one that was missed. In r²SCAN, at the relaxations' settings, it lies 0.09 eV under the lowest relaxed form with none, from which its barriers would be that much lower. For S in place of Al, with one Al vacancy, at the interface: its route along [001] passes a form with an atom on another element's site, and such routes weren't sought systematically.", "r²SCAN": -0.06, "PBEsol": -0.08, "RPBE": -0.11}], "agreement": {"margin": 0.05, "all methods": {"on_each_member's_sign": {"agree": 1, "disagree": 0, "too_close_to_tell": 1}, "on_each_pair's_order": {"agree": 1, "disagree": 0}}, "PBEsol against r²SCAN": {"on_each_member's_sign": {"agree": 1, "disagree": 0, "too_close_to_tell": 1}, "on_each_pair's_order": {"agree": 1, "disagree": 0}, "mean_difference": 0.08, "mean_absolute_difference_as_percent_of_the_mean_size": null, "mean_absolute_difference_in_changes_between_members_as_percent_of_their_mean_size": 333.3}, "RPBE against r²SCAN": {"on_each_member's_sign": {"agree": 1, "disagree": 0, "too_close_to_tell": 1}, "on_each_pair's_order": {"agree": 1, "disagree": 0}, "mean_difference": 0.045, "mean_absolute_difference_as_percent_of_the_mean_size": null, "mean_absolute_difference_in_changes_between_members_as_percent_of_their_mean_size": 316.7}}}]}